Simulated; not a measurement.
{"material": "P-3m1 La₂O₃(01-11) on Pmc2₁ AlGaN₂(100) [wurtzite (11-20)]", "family": "junctions of semiconductors and insulators", "design": {"substrate": "AlGaN2", "film": "La2O3", "fit": 1}, "method": "One abrupt interface between two stoichiometric slabs in vacuum, at 0 K, with the film strained to the substrate. Indices are on the axes of each space group's standard setting. Each crystal was relaxed beforehand in r²SCAN+rVV10 in VASP. The learned potential PET-MAD ranked its faces and endings, and with D3 chose the arrangement, and but for magnetic metals and some other magnets set the film's thinning and inner displacements and each slab's far face, which DFT holds as they are. r²SCAN+rVV10 in our DFT code (PAW, 480 eV, dipole correction) relaxed up to 6 Å on each side of the interface, and the same atoms of each slab alone, for up to three pairs of endings. The values are those of the pair with the highest work of separation less the cost of its two cuts, which is the potential's less what the bare slabs gain in DFT. Band edges are those of the unstrained bulk crystals in HSE06, plus any spin–orbit shift from r²SCAN in VASP, lined up by the atoms' potentials in each slab's middle, and followed to the interface along any field there.", "check_against_measurements": {"summary": "The valence offsets were compared with published measurements on 103 pairs, whatever face was measured, and the conduction offsets on 40, many of them derived from measured gaps. They were 0.91 and 0.93 eV off (root mean square). Half of the valence offsets were within 0.38 eV, but 19 missed by over 1 eV, and the worst by 3.9 eV. Sorted afterwards, those with a face that is said to be made neutral by a partly filled plane, or with a warning of a field, did no better than predicting no change, and those with a gap of over 6 eV were about 1.2 eV off. The work and the dipole are unchecked. About a fifth of the library was added after this comparison: most of its magnets, ordered alloys and semimetals, every crystal of over 24 atoms, and those with Pr, Nd or a noble gas.", "properties": {"valence offset": {"bar": "missed, with a mean error in a change of 0.92 eV, against a bar of 0.35 and 1.76 for predicting no change", "least_change_taken_as_resolved": "0.95 eV"}, "conduction offset": {"bar": "missed, with a mean error in a change of 0.70 eV, against a bar of 0.35 and 1.42 for predicting no change", "least_change_taken_as_resolved": "0.95 eV"}}}, "warnings": ["Under this face, AlGaN₂'s ordered cell has planes with unlike shares of Ga and Al, where a random alloy's are alike. So its bare levels and the values belong to this ordering and ending, and needn't be the alloy's.", "AlGaN₂ is a small ordered cell, which stands for a crystal whose mixed atoms are usually disordered. Its gap and band edges may differ from a random one's by a few tenths of an eV.", "Nothing tests how far the two crystals would react in time, or whether this interface could be grown. Other faces, endings or oxygen contents can give very different values."], "substrate": {"formula": "AlGaN2", "space_group": "Pmc2_1", "lattice_lengths_A": [3.141, 5.435, 5.088], "face": "(100)", "cells_in_the_ending": 1, "outer_planes_before_relaxing": "Al₂N₂, Ga₂N₂ at 1.6 Å", "on_the_relaxed_bare_face": "each element's outermost atom lies at a depth of 0.0 Å for N, 0.2 Å for Al and 1.5 Å for Ga", "hse06_gap_eV": 4.39, "r2scan_rvv10_gap_without_spin_orbit_coupling_eV": 3.55, "spin_orbit_coupling_included": true, "bare_ionisation_energy_eV": 6.69, "bare_electron_affinity_eV": 2.3}, "film": {"formula": "La2O3", "space_group": "P-3m1", "lattice_lengths_A": [3.924, 3.924, 6.077], "face": "(01-11)", "cells_in_the_ending": 1, "outer_planes_before_relaxing": "O, LaO at 0.8 Å, La at 1.2 Å, O at 1.9 Å", "on_the_relaxed_bare_face": "each element's outermost atom lies at a depth of 0.0 Å for O and 0.6 Å for La", "note": "The lattice lengths are the unstrained crystal's, and the bare levels the strained film's.", "hse06_gap_eV": 5.27, "r2scan_rvv10_gap_without_spin_orbit_coupling_eV": 4.18, "spin_orbit_coupling_included": true, "bare_ionisation_energy_eV": 5.96, "bare_electron_affinity_eV": 0.69}, "fit": "3 cells of La₂O₃(01-11) on 3 of AlGaN₂(100), with [1-213] along [01-1], in 83.0 Å² and 249 atoms; the film is strained by +3.3% and −2.0% in the plane and +0.3% along its normal", "values": {"valence_offset_eV": -1.06, "conduction_offset_eV": -0.17, "work_of_separation_J_per_m2": 2.16, "shortest_distance_across_A": 1.82, "interface_dipole_eV": -1.78, "alignment": "staggered (type II), with the lower conduction edge in La₂O₃ and the higher valence edge in AlGaN₂"}, "standard_errors": {}, "definitions": {"valence_offset_eV": "The film's valence edge less the substrate's.", "conduction_offset_eV": "The film's conduction edge less the substrate's.", "work_of_separation_J_per_m2": "The energy to part the interface into two relaxed slabs, with the film still strained.", "shortest_distance_across_A": "The shortest distance between an atom of the substrate and one of the film.", "interface_dipole_eV": "How far joining raises the film's levels against the substrate's, from where a common vacuum level puts them."}, "search": ["the learned potential PET-MAD, with D3's dispersion, relaxed 32 placings of 2 pairs of endings, and has a work of separation of 2.25 J/m² for this one", "AlGaN₂ ends, before relaxing and in one cell of its face, in Al₂N₂, Ga₂N₂ at 1.6 Å", "La₂O₃ ends, before relaxing and in one cell of its face, in O, LaO at 0.8 Å, La at 1.2 Å, O at 1.9 Å", "AlGaN₂'s indices are on its ordered cell's axes, and its (100) is the (11-20) face of its parent wurtzite"], "other_endings": ["in the same DFT with AlGaN₂ ending in Ga₂N₂, Al₂N₂ at 1.6 Å, which ranks 0.46 J/m² behind: valence offset −0.78 eV, conduction offset +0.10 eV, dipole −1.79 eV and work of separation 1.70 J/m², with a bare ionisation energy of 6.97 eV for AlGaN₂ and O–Ga nearest across (its joined cell's furthest atom, of O, moved 1.03 Å)"], "bonding": "shortest distance across 1.82 Å (O–Al, the film's atom first); contacts within 1.17 times their covalent radii and 0.7 Å of both atoms' shortest: O–Al 6.0 per nm² at 1.82–1.84 Å, La–N 7.2 per nm² at 2.40–2.76 Å", "structure": {"cell_A": [[5.088, 5.435, 0.0], [-10.175, 5.435, 0.0], [0.0, 0.0, 51.84]], "symbols": "Ga Ga N N Al Al N N Ga Ga N N Al Al N N Ga Ga N N Al Al N N Ga Ga N N Al Al N N Ga Ga N N Al Al N N Ga Ga N N Al Al N N Ga Ga N N Al Al N N Ga Ga N N Al Al N N Ga Ga N N Al Al N N Ga Ga N N Al Al N N Ga Ga N N Al Al N N Ga Ga N N Al Al N N Ga Ga N N Al Al N N Ga Ga N N Al Al N N Ga Ga N N Al Al N N Ga Ga N N Al Al N N Ga Ga N N Al Al N N Ga Ga N N Al Al N N O La O La O O La O La O O La O La O O La O La O O La O La O O La O La O O La O La O O La O La O O La O La O O La O La O O La O La O O La O La O O La O La O O La O La O O La O La O O La O La O O La O La O O La O La O O La O La O O La O La O O La O La O", "substrate_atoms": 144, "positions_from_the_learned_potential_A": [[-5.21, 4.7, 6.89], [-2.66, 6.17, 6.89], [-7.02, 4.48, 6.71], [-4.47, 6.38, 6.71], [-2.54, 9.03, 8.21], [0.0, 7.27, 8.21], [-4.43, 9.02, 8.24], [-1.88, 7.28, 8.24], [-5.09, 4.53, 9.84], [-2.55, 6.34, 9.84], [-7.05, 4.48, 9.82], [-4.51, 6.39, 9.82], [-2.55, 9.05, 11.39], [-0.0, 7.25, 11.39], [-4.44, 9.02, 11.39], [-1.89, 7.29, 11.39], [-5.09, 4.52, 12.96], [-2.55, 6.35, 12.96], [-7.05, 4.49, 12.96], [-4.51, 6.38, 12.96], [-2.54, 9.05, 14.53], [-0.0, 7.25, 14.53], [-4.43, 9.02, 14.53], [-1.89, 7.29, 14.53], [-5.09, 4.52, 16.1], [-2.55, 6.35, 16.1], [-7.05, 4.49, 16.1], [-4.51, 6.38, 16.1], [-2.54, 9.05, 17.67], [-0.0, 7.25, 17.67], [-4.43, 9.02, 17.67], [-1.89, 7.29, 17.67], [-5.09, 4.52, 19.22], [-2.54, 6.35, 19.23], [-7.05, 4.5, 19.24], [-4.5, 6.38, 19.23], [-2.55, 9.06, 20.8], [-0.0, 7.25, 20.78], [-4.44, 9.03, 20.82], [-1.9, 7.29, 20.8], [-5.11, 4.5, 22.34], [-2.55, 6.31, 22.37], [-7.06, 4.5, 22.38], [-4.52, 6.35, 22.34], [-2.48, 8.87, 23.83], [-0.02, 7.18, 23.85], [-4.34, 8.96, 23.93], [-1.89, 7.12, 23.95], [-5.21, 10.13, 6.89], [-7.75, 6.17, 6.89], [3.16, 4.48, 6.71], [0.62, 0.95, 6.71], [2.54, 3.6, 8.21], [-5.08, 7.27, 8.21], [0.66, 3.59, 8.24], [-6.97, 7.28, 8.24], [-5.09, 9.96, 9.84], [-7.63, 6.34, 9.84], [3.12, 4.48, 9.82], [0.58, 0.95, 9.82], [2.54, 3.62, 11.39], [-5.09, 7.25, 11.39], [0.65, 3.58, 11.39], [-6.98, 7.29, 11.39], [-5.09, 9.95, 12.96], [-7.63, 6.35, 12.96], [3.12, 4.49, 12.96], [0.58, 0.94, 12.96], [2.54, 3.62, 14.53], [-5.09, 7.25, 14.53], [0.66, 3.58, 14.53], [-6.98, 7.29, 14.53], [-5.09, 9.95, 16.1], [-7.63, 6.35, 16.1], [3.12, 4.49, 16.1], [0.58, 0.94, 16.1], [2.54, 3.62, 17.67], [-5.09, 7.25, 17.67], [0.66, 3.58, 17.67], [-6.98, 7.29, 17.67], [-5.09, 9.96, 19.24], [-7.63, 6.36, 19.25], [3.13, 4.49, 19.24], [0.59, 0.94, 19.26], [2.55, 3.63, 20.82], [-5.09, 7.26, 20.76], [0.66, 3.58, 20.81], [-6.98, 7.28, 20.85], [-5.06, 10.0, 22.41], [-7.64, 6.36, 22.48], [3.17, 4.52, 22.36], [0.6, 0.98, 22.48], [2.57, 3.7, 23.92], [-5.24, 7.44, 23.6], [0.7, 3.74, 23.97], [-6.99, 7.33, 24.06], [-0.12, 4.7, 6.89], [2.42, 6.17, 6.89], [-1.93, 4.48, 6.71], [0.62, 6.38, 6.71], [-2.54, 3.6, 8.21], [0.0, 1.84, 8.21], [-4.43, 3.59, 8.24], [-1.88, 1.85, 8.24], [-0.0, 4.53, 9.84], [2.54, 6.34, 9.84], [-1.97, 4.48, 9.82], [0.58, 6.39, 9.82], [-2.55, 3.62, 11.39], [-0.0, 1.82, 11.39], [-4.44, 3.58, 11.39], [-1.89, 1.85, 11.39], [-0.0, 4.52, 12.96], [2.54, 6.35, 12.96], [-1.96, 4.49, 12.96], [0.58, 6.38, 12.96], [-2.54, 3.62, 14.53], [-0.0, 1.82, 14.53], [-4.43, 3.58, 14.53], [-1.89, 1.85, 14.53], [-0.0, 4.52, 16.1], [2.54, 6.35, 16.1], [-1.96, 4.49, 16.1], [0.58, 6.38, 16.1], [-2.54, 3.62, 17.67], [-0.0, 1.82, 17.67], [-4.43, 3.58, 17.67], [-1.89, 1.85, 17.67], [0.0, 4.52, 19.24], [2.55, 6.34, 19.23], [-1.95, 4.5, 19.23], [0.59, 6.37, 19.22], [-2.54, 3.61, 20.79], [0.01, 1.82, 20.83], [-4.44, 3.58, 20.77], [-1.87, 1.85, 20.78], [-0.0, 4.54, 22.38], [2.56, 6.38, 22.37], [-1.97, 4.49, 22.37], [0.6, 6.36, 22.31], [-2.66, 3.61, 23.88], [-0.04, 2.05, 23.93], [-4.52, 3.52, 23.83], [-1.89, 1.93, 23.86], [-6.58, 4.47, 45.13], [-3.72, 9.82, 44.54], [-3.05, 7.01, 44.08], [-5.58, 6.35, 43.97], [-4.43, 4.41, 43.33], [-3.95, 9.38, 42.27], [-2.82, 7.42, 41.63], [-5.44, 6.61, 41.43], [-8.04, 5.83, 41.05], [-6.88, 3.9, 40.4], [-3.05, 6.98, 39.31], [-5.31, 6.86, 38.63], [-7.91, 6.06, 38.38], [-2.03, 8.89, 38.12], [-4.29, 8.76, 37.44], [-5.56, 6.38, 36.34], [-7.81, 6.26, 35.65], [-1.93, 9.08, 35.4], [-4.54, 8.29, 35.15], [-3.4, 6.35, 34.47], [-8.06, 5.78, 33.36], [-6.92, 3.84, 32.68], [-4.44, 8.48, 32.43], [-3.65, 5.87, 32.17], [-5.91, 5.74, 31.49], [-2.05, 8.96, 30.27], [-4.35, 8.65, 29.78], [-3.62, 6.22, 29.75], [-6.02, 5.42, 29.23], [-8.0, 6.05, 27.9], [-4.61, 8.65, 27.41], [-2.94, 6.83, 26.27], [-2.46, 4.17, 25.62], [-9.21, 4.97, 26.05], [-2.15, 9.28, 25.58], [0.21, 0.85, 45.13], [3.07, 6.2, 44.54], [-6.44, 8.82, 44.08], [1.21, 2.72, 43.97], [-7.82, 6.23, 43.33], [2.83, 5.76, 42.27], [-6.21, 9.23, 41.63], [1.35, 2.98, 41.43], [-1.25, 2.21, 41.05], [-0.1, 0.28, 40.4], [-6.44, 8.8, 39.31], [1.48, 3.24, 38.63], [-1.13, 2.44, 38.38], [4.75, 5.27, 38.12], [2.49, 5.14, 37.44], [1.23, 2.76, 36.34], [-1.03, 2.63, 35.65], [4.85, 5.46, 35.4], [2.25, 4.66, 35.15], [-6.79, 8.16, 34.47], [-1.28, 2.15, 33.36], [-0.14, 0.22, 32.68], [2.35, 4.86, 32.43], [-7.04, 7.68, 32.17], [0.88, 2.12, 31.49], [4.82, 5.31, 30.25], [2.54, 5.1, 29.67], [-6.71, 8.04, 29.72], [0.66, 1.96, 29.2], [-1.58, 1.72, 28.32], [1.75, 3.94, 27.69], [-6.76, 7.84, 26.75], [-5.09, 6.02, 26.69], [2.84, 6.57, 26.08], [3.35, 4.43, 25.38], [-3.19, 2.66, 45.13], [-0.33, 8.01, 44.54], [0.35, 5.19, 44.08], [-2.19, 4.54, 43.97], [-1.04, 2.6, 43.33], [-0.56, 7.57, 42.27], [0.57, 5.61, 41.63], [-2.05, 4.8, 41.43], [-4.64, 4.02, 41.05], [-3.49, 2.09, 40.4], [0.34, 5.17, 39.31], [-1.91, 5.05, 38.63], [-4.52, 4.25, 38.38], [1.36, 7.08, 38.12], [-0.9, 6.95, 37.44], [-2.16, 4.57, 36.34], [-4.42, 4.44, 35.65], [1.46, 7.27, 35.4], [-1.15, 6.48, 35.15], [-0.01, 4.54, 34.47], [-4.67, 3.96, 33.36], [-3.53, 2.03, 32.68], [-1.05, 6.67, 32.43], [-0.26, 4.06, 32.17], [-2.51, 3.93, 31.49], [1.42, 7.04, 30.34], [-0.84, 6.95, 29.68], [-0.2, 4.31, 29.79], [-2.62, 3.69, 29.27], [-4.86, 3.43, 28.49], [-1.42, 6.0, 27.64], [-0.08, 4.44, 26.25], [0.13, 1.69, 25.71], [-5.0, 3.82, 26.15], [0.55, 6.64, 25.48]], "relaxed_positions_A": [[-5.21, 4.7, 6.89], [-2.66, 6.17, 6.89], [-7.02, 4.48, 6.71], [-4.47, 6.38, 6.71], [-2.54, 9.03, 8.21], [0.0, 7.27, 8.21], [-4.43, 9.02, 8.24], [-1.88, 7.28, 8.24], [-5.09, 4.53, 9.84], [-2.55, 6.34, 9.84], [-7.05, 4.48, 9.82], [-4.51, 6.39, 9.82], [-2.55, 9.05, 11.39], [-0.0, 7.25, 11.39], [-4.44, 9.02, 11.39], [-1.89, 7.29, 11.39], [-5.09, 4.52, 12.96], [-2.55, 6.35, 12.96], [-7.05, 4.49, 12.96], [-4.51, 6.38, 12.96], [-2.54, 9.05, 14.53], [-0.0, 7.25, 14.53], [-4.43, 9.02, 14.53], [-1.89, 7.29, 14.53], [-5.09, 4.52, 16.1], [-2.55, 6.35, 16.1], [-7.05, 4.49, 16.1], [-4.51, 6.38, 16.1], [-2.54, 9.05, 17.67], [-0.0, 7.25, 17.67], [-4.43, 9.02, 17.67], [-1.89, 7.29, 17.67], [-5.09, 4.52, 19.23], [-2.54, 6.35, 19.24], [-7.05, 4.5, 19.24], [-4.5, 6.38, 19.23], [-2.55, 9.06, 20.8], [-0.0, 7.25, 20.79], [-4.44, 9.03, 20.83], [-1.9, 7.29, 20.81], [-5.11, 4.49, 22.34], [-2.55, 6.31, 22.38], [-7.06, 4.5, 22.39], [-4.52, 6.35, 22.35], [-2.47, 8.86, 23.84], [-0.03, 7.17, 23.87], [-4.32, 8.96, 23.94], [-1.9, 7.11, 23.96], [-5.21, 10.13, 6.89], [-7.75, 6.17, 6.89], [3.16, 4.48, 6.71], [0.62, 0.95, 6.71], [2.54, 3.6, 8.21], [-5.08, 7.27, 8.21], [0.66, 3.59, 8.24], [-6.97, 7.28, 8.24], [-5.09, 9.96, 9.84], [-7.63, 6.34, 9.84], [3.12, 4.48, 9.82], [0.58, 0.95, 9.82], [2.54, 3.62, 11.39], [-5.09, 7.25, 11.39], [0.65, 3.58, 11.39], [-6.98, 7.29, 11.39], [-5.09, 9.95, 12.96], [-7.63, 6.35, 12.96], [3.12, 4.49, 12.96], [0.58, 0.94, 12.96], [2.54, 3.62, 14.53], [-5.09, 7.25, 14.53], [0.66, 3.58, 14.53], [-6.98, 7.29, 14.53], [-5.09, 9.95, 16.1], [-7.63, 6.35, 16.1], [3.12, 4.49, 16.1], [0.58, 0.94, 16.1], [2.54, 3.62, 17.67], [-5.09, 7.25, 17.67], [0.66, 3.58, 17.67], [-6.98, 7.29, 17.67], [-5.09, 9.96, 19.24], [-7.64, 6.36, 19.26], [3.13, 4.49, 19.24], [0.58, 0.94, 19.26], [2.55, 3.62, 20.82], [-5.09, 7.26, 20.77], [0.66, 3.58, 20.82], [-6.99, 7.28, 20.85], [-5.06, 10.0, 22.43], [-7.63, 6.36, 22.49], [3.17, 4.52, 22.36], [0.6, 0.98, 22.5], [2.57, 3.69, 23.93], [-5.23, 7.43, 23.64], [0.7, 3.75, 23.99], [-6.99, 7.33, 24.07], [-0.12, 4.7, 6.89], [2.42, 6.17, 6.89], [-1.93, 4.48, 6.71], [0.62, 6.38, 6.71], [-2.54, 3.6, 8.21], [0.0, 1.84, 8.21], [-4.43, 3.59, 8.24], [-1.88, 1.85, 8.24], [-0.0, 4.53, 9.84], [2.54, 6.34, 9.84], [-1.97, 4.48, 9.82], [0.58, 6.39, 9.82], [-2.55, 3.62, 11.39], [-0.0, 1.82, 11.39], [-4.44, 3.58, 11.39], [-1.89, 1.85, 11.39], [-0.0, 4.52, 12.96], [2.54, 6.35, 12.96], [-1.96, 4.49, 12.96], [0.58, 6.38, 12.96], [-2.54, 3.62, 14.53], [-0.0, 1.82, 14.53], [-4.43, 3.58, 14.53], [-1.89, 1.85, 14.53], [-0.0, 4.52, 16.1], [2.54, 6.35, 16.1], [-1.96, 4.49, 16.1], [0.58, 6.38, 16.1], [-2.54, 3.62, 17.67], [-0.0, 1.82, 17.67], [-4.43, 3.58, 17.67], [-1.89, 1.85, 17.67], [0.0, 4.51, 19.25], [2.54, 6.35, 19.24], [-1.96, 4.5, 19.24], [0.58, 6.37, 19.23], [-2.54, 3.61, 20.8], [0.01, 1.82, 20.84], [-4.44, 3.58, 20.77], [-1.88, 1.84, 20.79], [-0.0, 4.53, 22.39], [2.56, 6.37, 22.38], [-1.97, 4.48, 22.37], [0.6, 6.36, 22.32], [-2.66, 3.6, 23.9], [-0.03, 2.05, 23.96], [-4.51, 3.5, 23.83], [-1.88, 1.93, 23.88], [-6.55, 4.53, 45.19], [-3.69, 9.88, 44.59], [-3.02, 7.06, 44.14], [-5.55, 6.41, 44.02], [-4.4, 4.47, 43.38], [-3.93, 9.44, 42.33], [-2.8, 7.48, 41.69], [-5.41, 6.67, 41.48], [-8.01, 5.89, 41.1], [-6.86, 3.96, 40.45], [-3.03, 7.04, 39.36], [-5.28, 6.92, 38.68], [-7.88, 6.12, 38.43], [-2.01, 8.95, 38.17], [-4.26, 8.82, 37.49], [-5.53, 6.44, 36.39], [-7.78, 6.31, 35.71], [-1.91, 9.14, 35.46], [-4.51, 8.35, 35.2], [-3.38, 6.41, 34.52], [-8.03, 5.83, 33.42], [-6.9, 3.9, 32.73], [-4.41, 8.54, 32.48], [-3.62, 5.93, 32.22], [-5.88, 5.8, 31.54], [-2.05, 8.99, 30.31], [-4.34, 8.69, 29.8], [-3.61, 6.25, 29.77], [-6.01, 5.45, 29.28], [-7.99, 6.06, 27.93], [-4.59, 8.68, 27.44], [-2.9, 6.86, 26.32], [-2.46, 4.17, 25.64], [-9.17, 4.99, 26.05], [-2.12, 9.29, 25.57], [0.23, 0.91, 45.19], [3.09, 6.26, 44.59], [-6.41, 8.88, 44.14], [1.23, 2.78, 44.02], [-7.79, 6.28, 43.38], [2.86, 5.82, 42.33], [-6.19, 9.29, 41.69], [1.37, 3.04, 41.48], [-1.23, 2.26, 41.1], [-0.07, 0.34, 40.45], [-6.42, 8.85, 39.36], [1.5, 3.3, 38.68], [-1.1, 2.5, 38.43], [4.78, 5.33, 38.17], [2.52, 5.2, 37.49], [1.25, 2.82, 36.39], [-1.0, 2.69, 35.71], [4.87, 5.52, 35.46], [2.27, 4.72, 35.2], [-6.77, 8.22, 34.52], [-1.25, 2.21, 33.42], [-0.11, 0.27, 32.73], [2.37, 4.91, 32.48], [-7.02, 7.74, 32.22], [0.9, 2.18, 31.54], [4.82, 5.35, 30.29], [2.52, 5.14, 29.71], [-6.71, 8.05, 29.73], [0.67, 1.97, 29.25], [-1.56, 1.8, 28.33], [1.82, 4.11, 27.67], [-6.74, 7.88, 26.77], [-5.04, 6.07, 26.6], [2.84, 6.54, 26.11], [3.4, 4.44, 25.36], [-3.16, 2.72, 45.19], [-0.3, 8.07, 44.59], [0.37, 5.25, 44.14], [-2.16, 4.59, 44.02], [-1.01, 2.66, 43.38], [-0.53, 7.63, 42.33], [0.59, 5.67, 41.69], [-2.02, 4.85, 41.48], [-4.62, 4.08, 41.1], [-3.47, 2.15, 40.45], [0.37, 5.23, 39.36], [-1.89, 5.11, 38.68], [-4.49, 4.31, 38.43], [1.38, 7.14, 38.17], [-0.87, 7.01, 37.49], [-2.14, 4.63, 36.39], [-4.39, 4.5, 35.71], [1.48, 7.33, 35.46], [-1.12, 6.53, 35.2], [0.02, 4.6, 34.52], [-4.64, 4.02, 33.42], [-3.5, 2.09, 32.73], [-1.02, 6.73, 32.48], [-0.23, 4.12, 32.22], [-2.49, 3.99, 31.54], [1.41, 7.08, 30.4], [-0.82, 6.99, 29.73], [-0.14, 4.31, 29.82], [-2.6, 3.76, 29.29], [-4.87, 3.46, 28.51], [-1.43, 5.92, 27.72], [-0.1, 4.41, 26.3], [0.14, 1.71, 25.75], [-4.96, 3.83, 26.16], [0.53, 6.64, 25.52]], "largest_force_eV_per_A": 0.02}, "run_times": ["structure search with the learned potential PET-MAD and D3 (249 atoms): 618 s on 16 vCPUs (Intel Xeon).", "r²SCAN+rVV10 potentials and edges of a bulk crystal in our DFT code, 2 runs (5 to 8 atoms): 5 to 6 s each on 16 vCPUs (AMD EPYC).", "HSE06 band edges of a bulk crystal in our DFT code, 2 runs (5 to 8 atoms): 7 s each on 16 vCPUs (AMD EPYC).", "r²SCAN+rVV10 relaxation of a slab in our DFT code, 5 runs (105 to 249 atoms): 94 to 1,800 s each on 16 vCPUs (AMD EPYC).", "r²SCAN+rVV10 single point of a slab in our DFT code, 5 runs (105 to 249 atoms): 75 to 439 s each on 16 vCPUs (AMD EPYC, Intel Xeon)."]}